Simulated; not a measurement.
{"reaction": "Ir(acac)(CO)2 + SiH3N(CH3)2 → Ir(N(CH3)2)(CO)2 + SiH3OC(CH3)(CHC(CH3)(O))", "what": "Exchange of ligands in the gas: acac on Ir changes places with N(CH3)2 on the Si of SiH3N(CH3)2.", "abbreviations": {"acac": "acetylacetonate, C5H7O2"}, "about": "One reaction of two uncharged molecules in the gas. The first is a precursor for atomic layer or chemical vapour deposition, a fragment of one or the product of its earlier exchanges, and the other a co-reactant, etchant, by-product or radical that it may meet. Such reactions run where doses overlap, and are only analogues of those on a surface. The reaction was listed by rule, so the same pair may react faster in another way, and its molecules may never have been made. Each is taken as a monomer, though some, such as BH3 and many of Al's, dimerise. Formulas show which atoms are joined, and no multiple bonds.", "method": {"program": "PySCF 2.15.1, in Gaussian basis sets with density fitting. Elements beyond Kr have scalar-relativistic core potentials, and lighter ones no relativity.", "search": "The learned potential OrbMol-v2 searched each molecule's shapes, conformers and spins. It sought the path from random guesses with the bonds half made, and by drawing the free molecules together, and followed each saddle down on both sides. Isomers of one complex are taken to interconvert freely.", "structures": "The lowest few forms of each molecule and the lowest path's saddles were relaxed in ωB97X-D3(BJ), in def2-TZVP with def2-SVP on C and H. So were that path's intermediates, and the reactants' complex and the deepest one where the potential binds them by over 34 kJ/mol, in one whole spin. That functional also gave the harmonic vibrations (by finite differences), the dipoles, the Mayer bond orders and the Hirshfeld charges, whose free atoms are spherical, spin-restricted Hartree–Fock ones.", "energies": "Single points on those structures in def2-TZVPD, with no counterpoise correction. ωB97M-V is the main method, and each molecule has the spin that is lowest in it. Open shells are unrestricted, and so is a singlet saddle, pair's complex or molecule with a partly filled d shell, where ωB97X-D3(BJ) finds that lower. Those states were tested for stability only in that functional, from which the others start. The d⁰ molecules of Cr, Ru and Os were tested too, unless a doubt says otherwise, but are taken as open shells only where all four functionals prefer that by 8 kJ/mol or more, since exact exchange favours it. Other singlet molecules are restricted and untested. r²SCAN has no exact exchange, and usually puts barriers too low. Spin–orbit coupling is left out, but for the levels of free O, OH and halogen atoms, which are from separate first-order PBE0 runs in our DFT code.", "thermal_terms": "Ideal gases at 1 bar, of rigid rotors with unscaled harmonic vibrations, each in one conformer. The entropy of modes under about 100 cm⁻¹ is damped by Grimme's formula. All the methods share these terms.", "rates": "Transition-state theory from the free reactants over each saddle, with Eckart's tunnelling. That is in series with their meeting, as hard spheres 5 Å across, and with the products' parting, by detailed balance with such a meeting (or for a single product, with its falling apart at kT/h). They're forward rates, in the limit of high pressure, with any complex in a steady state. An error of 10 kJ/mol changes one eightfold at 300 °C. The shared entropies' error can be tenfold too, and isn't in the spread."}, "known_errors": ["Against measurements on small molecules, ωB97M-V missed three of our five marks. Its reaction enthalpies are off by 7 kJ/mol on average (8%) in 27 cases with no transition metal, which passed, and by 20 (24%) in 14 with one, which missed. Its 16 rates of abstraction are off threefold on average, which passed. Its 12 other rates are off twentyfold, and their changes between like cases by 106%, which missed. The worst are its only two of transition metals: Ti(NMe2)4 with NH3 is ten million times too slow, for no known reason, and Fe(CO)4 with H2, which changes spin, 20,000 times too fast. Its 20 activation energies are off by 7 kJ/mol (42%), which missed. In that order CCSD(T), which lacks that Ti case, is off by 6%, 16%, elevenfold, eightfold and 21%. Four more cases have no calculated rate. Nearly all the rates are of silanes and germanes, and none is of Mo, W, Ru, Rh or Ir, nor of an exchange between centres, a silylation, an addition to an oxo or a transfer of O.", "In 47 random cases with a rate, most of them small, a separate search from other random starts gave one over ten times higher in 1 (2%), by 300,000 times, and over ten times lower in 2.", "DFT refines only the potential's lowest saddle for a stage, unless that fails. "], "molecules": {"Ir(acac)(CO)2": {"spin": "singlet", "reacting_bonds": ["Ir–O 2.04 Å, order 0.47; summed over that group's 2 donor atoms, 0.94"], "charges_e": ["Ir +0.09"], "dipole_D": 4.24, "symmetry_number": 2}, "SiH3N(CH3)2": {"spin": "singlet", "reacting_bonds": ["Si–N 1.72 Å, order 1.11"], "charges_e": ["Si +0.34"], "dipole_D": 1.06, "symmetry_number": 1}, "Ir(N(CH3)2)(CO)2": {"spin": "singlet", "reacting_bonds": ["Ir–N 1.91 Å, order 1.10"], "charges_e": ["Ir +0.06"], "dipole_D": 2.87, "symmetry_number": 2}, "SiH3OC(CH3)(CHC(CH3)(O))": {"spin": "singlet", "reacting_bonds": ["Si–O 1.70 Å, order 0.90; summed over that group's 2 donor atoms, 1.13"], "charges_e": ["Si +0.35"], "dipole_D": 3.84, "symmetry_number": 1}}, "reaction_enthalpy_at_298_K_kJ_mol": {"ωB97M-V": 133.0, "PW6B95-D3(BJ)": 123.3, "PBE0-D3(BJ)": 125.5, "r²SCAN-D4": 123.1, "range": "9.9 kJ/mol, 8% of their mean size", "signs": "agree"}, "of_which_zero_point_kJ_mol": -0.2, "reaction_entropy_at_298_K_J_mol_K": 12.2, "ωB97M-V_reaction_free_energy_at_1_bar_kJ_mol": {"100 °C": 128.6, "200 °C": 127.6, "300 °C": 126.6, "400 °C": 125.7}, "paths": [{"whole_spin": "singlet", "tries": 304, "path": "The lowest found. A lower one may exist.", "another_search": "Those tries were in two searches, of which the other found no path.", "stages": [{"saddle_between": "the reactants' complex and an intermediate with both the old and the new bonds, by descents in DFT", "imaginary_mode_cm-1": "101i", "enthalpy_over_the_free_reactants_at_298_K_kJ_mol": {"ωB97M-V": 28.6, "PW6B95-D3(BJ)": 35.5, "PBE0-D3(BJ)": 39.9, "r²SCAN-D4": 42.9, "range": "14.3 kJ/mol, 39% of their mean size", "signs": "agree"}, "of_which_zero_point_kJ_mol": 9.7, "entropy_at_298_K_J_mol_K": -211.6, "parting": ["Ir–O 2.06 Å, order 0.36; summed over that group's 2 donor atoms, 0.39", "Si–N 1.90 Å, order 0.76"], "forming": ["Ir–N 2.10 Å, order 0.47", "Si–O 2.07 Å, order 0.38; summed over that group's 2 donor atoms, 0.47"], "charge_on_the_first_reactants_atoms_e": 0.02, "structure_Å": "Ir 0.00 0.00 0.00; C -1.54 -3.68 2.91; H -2.60 -3.48 2.68; H -1.19 -4.55 2.34; H -1.46 -3.88 3.99; C -0.70 -2.46 2.55; O 0.20 -2.55 1.72; C -1.05 -1.22 3.25; H -1.81 -1.27 4.02; C -0.52 0.00 2.95; C -0.92 1.26 3.65; H -0.02 1.69 4.13; H -1.27 2.00 2.91; H -1.70 1.09 4.40; O 0.42 0.17 2.01; C -0.11 -0.20 -1.82; O -0.15 -0.33 -2.96; C -1.72 0.71 0.04; O -2.78 1.16 0.09; C 2.17 -2.04 -0.46; H 3.20 -2.40 -0.26; H 1.46 -2.78 -0.08; H 2.04 -1.93 -1.55; N 1.95 -0.74 0.21; C 2.94 0.22 -0.32; H 2.88 0.26 -1.42; H 2.76 1.22 0.08; H 3.96 -0.09 -0.04; Si 2.23 -0.84 2.09; H 3.35 -1.82 1.91; H 1.68 -1.32 3.38; H 2.92 0.45 2.36"}, {"imaginary_mode_cm-1": "56i", "enthalpy_over_the_free_reactants_at_298_K_kJ_mol": {"ωB97M-V": 75.5, "PW6B95-D3(BJ)": 74.4, "PBE0-D3(BJ)": 77.0, "r²SCAN-D4": 71.4, "range": "5.6 kJ/mol, 8% of their mean size", "signs": "agree"}, "of_which_zero_point_kJ_mol": 3.9, "entropy_at_298_K_J_mol_K": -195.0, "parting": ["Ir–O 2.14 Å, order 0.26", "Si–N 3.08 Å, order 0.06"], "forming": ["Ir–N 2.03 Å, order 0.61", "Si–O 1.72 Å, order 0.85; summed over that group's 2 donor atoms, 0.93"], "charge_on_the_first_reactants_atoms_e": 0.11, "structure_Å": "Ir 0.00 0.00 0.00; C 0.39 1.95 -2.79; H -0.50 2.04 -2.15; H 0.24 2.48 -3.74; H 1.22 2.43 -2.24; C 0.73 0.50 -2.99; O 0.64 -0.29 -2.02; C 1.19 0.05 -4.26; H 1.30 0.80 -5.05; C 1.62 -1.23 -4.54; C 2.29 -1.55 -5.85; H 3.29 -1.96 -5.63; H 1.72 -2.34 -6.36; H 2.39 -0.67 -6.49; O 1.53 -2.26 -3.74; C -0.64 0.23 1.69; O -1.05 0.39 2.75; C 1.48 1.10 0.36; O 2.38 1.78 0.58; C -2.52 -0.70 -1.38; H -2.10 -0.04 -2.15; H -3.26 -0.11 -0.80; H -3.09 -1.49 -1.91; N -1.47 -1.28 -0.56; C -2.03 -2.20 0.41; H -2.60 -3.01 -0.10; H -2.74 -1.71 1.12; H -1.23 -2.67 1.00; Si 0.29 -2.72 -2.64; H 0.10 -4.15 -3.01; H -0.92 -2.01 -3.10; H 0.85 -2.70 -1.29"}], "lowest_complexes_found": [{"what": "an intermediate with both the old and the new bonds", "enthalpy_over_the_free_reactants_at_298_K_kJ_mol": {"ωB97M-V": 4.5, "PW6B95-D3(BJ)": 7.8, "PBE0-D3(BJ)": 9.2, "r²SCAN-D4": 10.0, "range": "5.5 kJ/mol, of values near zero", "signs": "agree"}, "entropy_at_298_K_J_mol_K": -208.3, "parting": ["Ir–O 2.08 Å, order 0.35", "Si–N 1.93 Å, order 0.67"], "forming": ["Ir–N 2.12 Å, order 0.48", "Si–O 1.91 Å, order 0.56; summed over that group's 2 donor atoms, 0.75"], "charge_on_the_first_reactants_atoms_e": 0.13}, {"what": "the products' complex", "enthalpy_over_the_free_reactants_at_298_K_kJ_mol": {"ωB97M-V": 69.3, "PW6B95-D3(BJ)": 69.9, "PBE0-D3(BJ)": 70.8, "r²SCAN-D4": 65.2, "range": "5.6 kJ/mol, 8% of their mean size", "signs": "agree"}, "entropy_at_298_K_J_mol_K": -173.4, "parting": ["Ir–O 2.14 Å, order 0.25", "Si–N 4.82 Å, order 0.00"], "forming": ["Ir–N 2.02 Å, order 0.67", "Si–O 1.69 Å, order 0.91; summed over that group's 2 donor atoms, 0.98"], "charge_on_the_first_reactants_atoms_e": 0.11}]}], "rates": {"°C": [100, 200, 300, 400], "log10_rate_constant_cm3_per_molecule_and_s": {"ωB97M-V": [-27.8, -24.9, -23.3, -22.2], "PW6B95-D3(BJ)": [-27.2, -24.8, -23.2, -22.1], "PBE0-D3(BJ)": [-27.5, -25.0, -23.4, -22.3], "r²SCAN-D4": [-26.8, -24.4, -22.9, -21.9], "range": [1.0, 0.6, 0.5, 0.4]}, "ωB97M-V_log10_chance_per_collision": [-18.2, -15.4, -13.8, -12.8], "ωB97M-V_limited_at_300_°C_by": "a saddle", "ωB97M-V_tunnelling_factor_at_the_highest_saddle": [1.0, 1.0, 1.0, 1.0]}, "doubts": ["Some of these results are doubtful; see the notes after them."], "notes_on_the_results": {"doubts": ["Only one of the two searches found the lowest saddle, and it found no other near it. So this pair's saddles are easily missed, and a far lower one may exist."]}, "run_times": ["search over shapes, conformers and spins, with the learned potential OrbMol-v2, 4 runs (13 to 19 atoms): 20 to 107 s each on 4 vCPUs (AMD EPYC, Intel Xeon).", "ωB97X-D3(BJ) relaxations and vibrations, and single points in four functionals, in PySCF (19 atoms): 1,615 s on 16 vCPUs (AMD EPYC).", "ωB97X-D3(BJ) relaxations and vibrations, and single points in four functionals, in PySCF (13 atoms): 245 s on 4 vCPUs (AMD EPYC).", "ωB97X-D3(BJ) relaxations and vibrations, and single points in four functionals, in PySCF, 2 runs (14 to 18 atoms): 952 to 974 s each on 8 vCPUs (AMD EPYC, Intel Xeon).", "search for a reaction's path, with the learned potential OrbMol-v2, 3 runs (32 atoms): 1,129 to 2,044 s each on 16 vCPUs (AMD EPYC, Intel Xeon).", "ωB97X-D3(BJ) relaxation of a complex, its vibrations, and single points in four functionals, in PySCF, 2 runs (32 atoms): 4,373 to 4,704 s each on 32 vCPUs (AMD EPYC).", "ωB97X-D3(BJ) saddle search and vibrations, and single points in four functionals, in PySCF, 2 runs (32 atoms): 4,779 to 12,450 s each on 32 vCPUs (AMD EPYC, Intel Xeon)."]}